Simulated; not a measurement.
{"property": "energy of slip along a plane", "host": "BN", "host_structure": "zinc-blende", "slip": "slip by 1/6[1 1 -2] on (1 1 1), in the glide set, beside an intrinsic fault, as in twinning", "series": ["The slip by 1/6[1 1 -2] on (1 1 1), in the glide set, beside an intrinsic fault, as in twinning in zinc-blende crystals", "Slip in zinc-blende BN"], "definition": "It's the generalised stacking-fault energy: the excess over the perfect crystal, for each unit of area, as the crystal above a plane slips on that below. Its highest value is the unstable fault energy, and isn't a dislocation's Peierls barrier. On the straight path the atoms and the cell relax only along the normal. No atom relaxes along the vector, and the plane keeps its smallest cell, so a lower route may exist.", "method": "r²SCAN, with plane waves and PAW, in a leaning periodic cell of 22 atoms with no vacuum, and one slip plane in its 23 Å. The learned potential PET-MAD mapped 77 shifts, up to 0.5 Å to either side of the straight path. It found no route over 4% lower, and r²SCAN's top fell by under 2% when it was shaken and freed sideways. The plane waves faded out smoothly about a cutoff of 510 eV, with Gaussian smearing of 0.05 eV, and energies are taken to zero width. It was relaxed on 11×11×1 k-points, and its energy is on 18×18×1. The DFT code's search for lower electronic states ran on each final structure, and included magnetic ones. HSE06, PBEsol and LDA repeated the highest points and the end as single points on r²SCAN's structures, at 480, 480 and 480 eV. The structures were scaled by 0.999 for PBEsol and 0.992 for LDA, which brings the pure host to that functional's own volume. HSE06 took the coarser mesh, and its energies add r²SCAN's change from that to the finer one. There is no spin–orbit coupling, and no vibration or temperature. Neighbours are listed out to 1.91 Å, or to 1.22 times the nearest one's distance if that is more.", "known_errors": "The energy of slip hasn't been checked against measurements. Cells half as long again moved six curves' tops by 0.3% on average. A search on a wider grid, with about four times the points, found no lower unbroken path for any of 20 curves drawn at random.", "geometry_r2SCAN": {"vector_in_the_printed_cells_ang": [1.276, 0.737, 0.0], "its_length_ang": 1.474, "gap_between_the_atomic_planes_ang": 0.521}, "straight_path": {"highest_energy_mJ_per_m2": {"r2SCAN": 3660, "HSE06": 3789, "PBEsol": 3673, "LDA": 3857}, "agreement": "The methods agree on the sign. They span 197, or 5% of their mean size.", "its_share_of_the_vector": 0.5, "steepest_slope_r2SCAN_GPa": 77.07, "curve_r2SCAN": {"share_of_the_vector": [0.0, 0.1, 0.2, 0.3, 0.4, 0.5, 0.6, 0.7, 0.8, 0.9, 1.0], "energy_mJ_per_m2": [208, 732, 1811, 2816, 3453, 3660, 3437, 2790, 1784, 711, 189], "restoring_stress_GPa": [0.0, 62.85, 76.13, 57.19, 28.79, -0.59, -29.74, -57.55, -75.9, -62.47, 0.0], "expansion_along_the_normal_ang": [0.04, 0.04, 0.06, 0.07, 0.08, 0.08, 0.08, 0.07, 0.06, 0.04, 0.04], "gap_on_the_mesh_eV": [5.13, 4.5, 3.58, 3.06, 2.78, 2.68, 2.91, 3.23, 3.74, 4.62, 5.18], "shortest_distance_across_the_plane_ang": ["N–B 1.56", "N–B 1.51", "N–B 1.47", "N–B 1.45", "N–B 1.43", "N–B 1.43", "N–B 1.43", "N–B 1.45", "N–B 1.47", "N–B 1.51", "N–B 1.56"]}, "at_the_highest_point_r2SCAN": {"on_the_coarser_mesh_mJ_per_m2": 3660, "nearest_inequivalent_atoms": [{"element": "N", "height_ang": -2.39, "neighbours_ang": "4 B at 1.567", "bader_charge_e": -2.25}, {"element": "B", "height_ang": -1.86, "neighbours_ang": "1 N at 1.539, 3 N at 1.566", "bader_charge_e": 2.27}, {"element": "N", "height_ang": -0.32, "neighbours_ang": "2 B at 1.430, 1 B at 1.539", "bader_charge_e": -2.29}, {"element": "B", "height_ang": 0.32, "neighbours_ang": "2 N at 1.430, 1 N at 1.535", "bader_charge_e": 2.3}, {"element": "N", "height_ang": 1.86, "neighbours_ang": "1 B at 1.535, 3 B at 1.564", "bader_charge_e": -2.29}, {"element": "B", "height_ang": 2.38, "neighbours_ang": "1 N at 1.556, 3 N at 1.564", "bader_charge_e": 2.27}], "cell_ang": [[2.552, 0.0, 0.0], [1.276, 2.21, 0.0], [0.638, 0.368, 23.008]], "atoms_ang": ["B 1.276 0.737 0.276", "N 1.276 0.737 1.833", "B 2.552 1.474 2.359", "N 2.552 1.474 3.915", "B 3.829 2.210 4.441", "N 3.829 2.210 5.997", "B 1.276 0.737 6.528", "N 1.276 0.737 8.096", "B 3.829 2.210 8.627", "N 3.829 2.210 10.166", "B 1.914 1.105 10.812", "N 1.914 1.105 12.347", "B 3.191 1.842 12.872", "N 3.191 1.842 14.428", "B 0.638 0.368 14.955", "N 0.638 0.368 16.511", "B 1.914 1.105 17.037", "N 1.914 1.105 18.594", "B 3.191 1.842 19.120", "N 3.191 1.842 20.676", "B 0.638 0.368 21.202", "N 0.638 0.368 22.759"]}}, "energy_at_the_straight_path's_end_mJ_per_m2": {"r2SCAN": 189, "HSE06": 191, "PBEsol": 157, "LDA": 169}, "perfect_crystal_r2SCAN": {"space_group": "F-43m (216)", "unstrained_cell_to_which_the_indices_refer": {"a_ang": 3.61, "b_ang": 3.61, "c_ang": 3.61, "alpha": 90.0, "beta": 90.0, "gamma": 90.0}, "bulk_modulus_at_fixed_shape_and_sites_GPa": 391, "unstrained_gap_eV": 5.0, "atoms": [{"element": "B", "neighbours_ang": "4 N at 1.563", "bader_charge_e": 2.26}, {"element": "N", "neighbours_ang": "4 B at 1.563", "bader_charge_e": -2.26}]}, "run_times": ["r²SCAN relaxation of the perfect crystal, in the DFT code (2 atoms): 6 s on 8 vCPUs (AMD EPYC).", "a search of paths of slip on the learned potential PET-MAD (12 atoms): 27 s on 16 vCPUs (AMD EPYC).", "r²SCAN single points of the perfect crystal, in the DFT code (22 atoms): 27 s on 8 vCPUs (AMD EPYC).", "r²SCAN relaxations and single points along a slip, in the DFT code, 2 runs (22 atoms): 92 to 390 s each on 16 vCPUs (Intel Xeon).", "HSE06 single points on r²SCAN's structures, in the DFT code (22 atoms): 304 s on 16 vCPUs (Intel Xeon).", "PBEsol search for the perfect crystal's volume, in the DFT code (2 atoms): 4 s on 8 vCPUs (AMD EPYC).", "PBEsol single points on r²SCAN's structures, in the DFT code (22 atoms): 80 s on 16 vCPUs (Intel Xeon).", "LDA search for the perfect crystal's volume, in the DFT code (2 atoms): 3 s on 8 vCPUs (AMD EPYC).", "LDA single points on r²SCAN's structures, in the DFT code (22 atoms): 75 s on 16 vCPUs (Intel Xeon)."]}